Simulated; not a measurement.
{"series": "Adsorption of AcOH on bixbyite Y₂O₃(111)", "what_changes": "how the surface is ended", "about": "These values are gathered from the members' own records, and the series may have further members that aren't given here. A pair of members is compared in the methods that have both. The methods disagree on it if two put it in opposite orders, each by more than any stated margin, and it's otherwise too close to tell if one is within that margin. Signs are counted likewise. A percentage is null where the mean size is within the margin. Agreement between methods doesn't show that they're right.", "quantities": [{"quantity": "adsorption energy, in eV", "methods_and_checks": ["Plane-wave PAW DFT, with one adsorbate in a periodic slab's cell. A learned potential proposed the poses, r²SCAN+rVV10 relaxed the best, and the other functionals took its lowest structure, which they relaxed again on metals and left as it was elsewhere, so another form may be lower in them. Each value is for the lowest structure found in which the adsorbate stays whole, counted from the clean slab and the free adsorbate, and is negative for binding. A member that reacted in every start, or in effect in its lowest structure, is missing. Reactions weren't searched for and no barrier was calculated, so a member with no remark on a lower product may be only metastable too. Members can also differ in their cell, as each one's coverage shows, and unlike surfaces in their slab's thickness and in how fully they're ended."], "members": [{"member": "bare bixbyite Y₂O₃(111)", "note": "0.5 per nm²; O bonded to the surface's Y at 2.27 Å; the search also met a lower product of a reaction, at -3.46 eV in r²SCAN+rVV10", "r²SCAN+rVV10": -1.61, "rev-vdW-DF2": -1.37, "RPBE-D3": -1.05, "HSE06-D3": -1.64, "ωB97M-V": -1.65}, {"member": "fluorinated bixbyite Y₂O₃(111), with 3.1 bridging F per nm²", "note": "0.5 per nm²; O bonded to the surface's Y at 2.39 Å, hydrogen-bonded; the search also met a lower product of a reaction, at -2.71 eV in r²SCAN+rVV10; its class is unchecked against measurements", "r²SCAN+rVV10": -1.39, "rev-vdW-DF2": -1.29, "RPBE-D3": -1.19, "HSE06-D3": -1.47, "ωB97M-V": -1.37}, {"member": "fluorinated bixbyite Y₂O₃(111), with 9.3 F per nm²", "note": "0.5 per nm²; O bonded to the surface's Y at 2.37 Å, hydrogen-bonded; the search also met a lower product of a reaction, at -1.73 eV in r²SCAN+rVV10; its class is unchecked against measurements", "r²SCAN+rVV10": -1.21, "rev-vdW-DF2": -1.06, "RPBE-D3": -0.88, "HSE06-D3": -1.18, "ωB97M-V": -1.14}, {"member": "hydroxylated bixbyite Y₂O₃(111), with 3.1 bridging OH per nm²", "note": "0.5 per nm²; O bonded to the surface's Y at 2.28 Å; the search also met a lower product of a reaction, at -2.75 eV in r²SCAN+rVV10; its class is unchecked against measurements", "r²SCAN+rVV10": -1.5, "rev-vdW-DF2": -1.22, "RPBE-D3": -0.85, "HSE06-D3": -1.52, "ωB97M-V": -1.53}], "agreement": {"margin": 0.05, "all methods": {"on_each_member's_sign": {"agree": 4, "disagree": 0}, "on_each_pair's_order": {"agree": 3, "disagree": 2, "too_close_to_tell": 1}}, "rev-vdW-DF2 against r²SCAN+rVV10": {"on_each_member's_sign": {"agree": 4, "disagree": 0}, "on_each_pair's_order": {"agree": 5, "disagree": 1}, "mean_difference": 0.192, "mean_absolute_difference_as_percent_of_the_mean_size": 13.5, "mean_absolute_difference_in_changes_between_members_as_percent_of_their_mean_size": 48.1}, "RPBE-D3 against r²SCAN+rVV10": {"on_each_member's_sign": {"agree": 4, "disagree": 0}, "on_each_pair's_order": {"agree": 3, "disagree": 2, "too_close_to_tell": 1}, "mean_difference": 0.435, "mean_absolute_difference_as_percent_of_the_mean_size": 30.5, "mean_absolute_difference_in_changes_between_members_as_percent_of_their_mean_size": 120.6}, "HSE06-D3 against r²SCAN+rVV10": {"on_each_member's_sign": {"agree": 4, "disagree": 0}, "on_each_pair's_order": {"agree": 5, "disagree": 0, "too_close_to_tell": 1}, "mean_difference": -0.025, "mean_absolute_difference_as_percent_of_the_mean_size": 2.8, "mean_absolute_difference_in_changes_between_members_as_percent_of_their_mean_size": 26.0}, "ωB97M-V against r²SCAN+rVV10": {"on_each_member's_sign": {"agree": 4, "disagree": 0}, "on_each_pair's_order": {"agree": 6, "disagree": 0}, "mean_difference": 0.005, "mean_absolute_difference_as_percent_of_the_mean_size": 2.8, "mean_absolute_difference_in_changes_between_members_as_percent_of_their_mean_size": 29.0}}}]}